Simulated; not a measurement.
{"formula": "CmH2At", "space_group": "R-3m", "property": "magnetic ground state among collinear orders", "method": {"name": "r²SCAN+rVV10", "program": "dft", "known_error": "On compounds of Ce, Yb and the actinides in our tests, it told rightly whether a magnet has a net moment or is an antiferromagnet in 29 of 41, and gave moments to 30 of 43 that have no magnetic order."}, "notes": ["The moments are spins alone, and a site's is that within a sphere whose radius is about 0.4 of its atom's shortest bond.", "The values with spin–orbit coupling rest on a further run, with no atom moved and the spins started along c. All the others leave it out.", "Nearly all the compounds of At and Cm from which the hull is built are copies of like elements' compounds, so a missing competing phase is likelier than usual.", "Spin–orbit coupling, left out unless a result names it, is strong in At. In our r²SCAN tests it raised four astatides' formation energies by 0.2 eV per At atom, lowered KAtF₄'s by as much, and narrowed the astatides' gaps by up to 0.9 eV.", "The gap in r²SCAN+rVV10 is typically 20 to 30% too narrow, by our tests.", "With spin–orbit coupling a gap in r²SCAN+rVV10 is usually too narrow, so it needn't be nearer the real one than the gap without."], "caution": "Some of these results are doubtful; see the notes after them.", "values": {"magnetic_order": "antiferromagnetic", "kind_of_order_is_decided_in_this_method": true, "net_moment_μB_per_formula_unit": 0.0, "site_moments_μB": {"Cm": [6.32, -6.32]}, "with_spin_orbit": {"sizes_of_spin_moments_μB": {"Cm": 6.14}}, "without_it_on_the_same_k_points": {"sizes_of_spin_moments_μB": {"Cm": 6.32}}, "list_of_orders": [{"order": "the ground state's order (spins opposed in 1/3 of the Cm–Cm pairs at 3.94 Å, 2/3 at 3.97 Å and none at 8.17 Å)", "energy_meV_per_magnetic_atom": -2.4}, {"order": "spins opposed in 1/3 of the Cm–Cm pairs at 3.94 Å, 2/3 at 3.97 Å and all at 8.17 Å", "energy_meV_per_magnetic_atom": -2.3}, {"order": "spins opposed in 2/3 of the Cm–Cm pairs at 3.94 Å, 2/3 at 3.97 Å and all at 8.17 Å", "energy_meV_per_magnetic_atom": -1.3}, {"order": "spins opposed in 2/3 of the Cm–Cm pairs at 3.94 Å, 2/3 at 3.97 Å and none at 8.17 Å", "energy_meV_per_magnetic_atom": -1.2}, {"order": "spins opposed in all of the Cm–Cm pairs at 3.94 Å, none at 3.97 Å and none at 8.17 Å", "energy_meV_per_magnetic_atom": -0.6}, {"order": "parallel spins", "energy_meV_per_magnetic_atom": 0}]}, "structure": {"cell": {"a": 3.964, "c": 34.158}, "sites": [["Cm", "6c", 0, 0, 0.1197], ["H", "6c", 0, 0, 0.1863], ["H", "6c", 0, 0, 0.4573], ["At", "6c", 0, 0, 0.281]], "relaxed_in": "r²SCAN+rVV10", "starting_structure": "a guess, made by putting other elements into another crystal's structure, with its cell estimated from like compounds, by learned potentials and a fit to DFT's volumes"}, "ground_state": {"method": "r²SCAN+rVV10", "program": "dft", "energy_above_hull_meV_per_atom": 3}, "notes_on_the_results": {"notes": ["By their coarse meshes of k-points, the list's energies can be several meV off.", "Spins are opposed in 1/3 of the Cm–Cm pairs at 3.94 Å and in 2/3 at 3.96 Å.", "This is the lowest state found from eight collinear starts. The list's distances and energies, per Cm, are from rougher runs with fewer k-points, on the structure relaxed from parallel spins. With the two compared states relaxed and with the full k-points, this state lies 2.2 meV per Cm below parallel spins. The list leaves out further states, from −0.5 up."]}}